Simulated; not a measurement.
{"material": "Pnma NdRhO₃(100) on F-43m LuNiSb(110)", "family": "junctions of semiconductors and insulators", "design": {"substrate": "LuNiSb", "film": "NdRhO3", "fit": 1}, "method": "One abrupt interface between two stoichiometric slabs in vacuum, at 0 K, with the film strained to the substrate. Indices are on the axes of each space group's standard setting. Each crystal was relaxed beforehand in r²SCAN+rVV10 in VASP. The learned potential PET-MAD ranked its faces and endings, and with D3 chose the arrangement, and but for magnetic metals and some other magnets set the film's thinning and inner displacements and each slab's far face, which DFT holds as they are. r²SCAN+rVV10 in our DFT code (PAW, 480 eV, dipole correction) relaxed up to 6 Å on each side of the interface, and the same atoms of each slab alone, for up to three pairs of endings. The values are those of the pair with the highest work of separation less the cost of its two cuts, which is the potential's less what the bare slabs gain in DFT. Band edges are those of the unstrained bulk crystals in HSE06, plus any spin–orbit shift from r²SCAN in VASP, lined up by the atoms' potentials in each slab's middle, and followed to the interface along any field there.", "check_against_measurements": {"summary": "The valence offsets were compared with published measurements on 103 pairs, whatever face was measured, and the conduction offsets on 40, many of them derived from measured gaps. They were 0.91 and 0.93 eV off (root mean square). Half of the valence offsets were within 0.38 eV, but 19 missed by over 1 eV, and the worst by 3.9 eV. Sorted afterwards, those with a face that is said to be made neutral by a partly filled plane, or with a warning of a field, did no better than predicting no change, and those with a gap of over 6 eV were about 1.2 eV off. The work and the dipole are unchecked. About a fifth of the library was added after this comparison: most of its magnets, ordered alloys and semimetals, every crystal of over 24 atoms, and those with Pr, Nd or a noble gas.", "properties": {"valence offset": {"bar": "missed, with a mean error in a change of 0.92 eV, against a bar of 0.35 and 1.76 for predicting no change", "least_change_taken_as_resolved": "0.95 eV"}, "conduction offset": {"bar": "missed, with a mean error in a change of 0.70 eV, against a bar of 0.35 and 1.42 for predicting no change", "least_change_taken_as_resolved": "0.95 eV"}}}, "known_limit": "Where our DFT code holds a lanthanide's 4f shell in the core, it uses pslibrary's PAW files with an added f projector. That projector was set by agreement with VASP, so a repeat in VASP isn't wholly independent.", "warnings": ["The 4f electrons of Nd and Lu are held in the core, as for a trivalent atom, by pslibrary's PAW files with an added f projector that was set by agreement with VASP.", "In real NdRhO₃, 4f levels can lie inside this gap, which may then be narrower, and neither code has them.", "Nothing tests how far the two crystals would react in time, or whether this interface could be grown. Other faces, endings or oxygen contents can give very different values."], "caution": "Some of these results are doubtful; see the notes after them.", "substrate": {"formula": "LuNiSb", "space_group": "F-43m", "lattice_lengths_A": [6.199, 6.199, 6.199], "face": "(110)", "cells_in_the_ending": 1, "outer_planes_before_relaxing": "LuNiSb, LuNiSb at 2.2 Å", "on_the_relaxed_bare_face": "each element's outermost atom lies at a depth of 0.0 Å for Sb, 0.1 Å for Lu and 0.3 Å for Ni", "hse06_gap_eV": 0.34, "r2scan_rvv10_gap_without_spin_orbit_coupling_eV": 0.32, "spin_orbit_coupling_included": true, "bare_ionisation_energy_eV": 3.82, "bare_electron_affinity_eV": 3.48}, "film": {"formula": "NdRhO3", "space_group": "Pnma", "lattice_lengths_A": [5.823, 7.769, 5.342], "face": "(100)", "cells_in_the_ending": 1, "outer_planes_before_relaxing": "O₂, NdO at 0.8 Å, Rh₂O at 1.2 Å, Nd at 1.6 Å", "on_the_relaxed_bare_face": "each element's outermost atom lies at a depth of 0.0 Å for O, 0.5 Å for Nd and 1.1 Å for Rh", "note": "The lattice lengths are the unstrained crystal's, and the bare levels the strained film's.", "hse06_gap_eV": 2.26, "r2scan_rvv10_gap_without_spin_orbit_coupling_eV": 0.92, "spin_orbit_coupling_included": true, "bare_ionisation_energy_eV": 5.69, "bare_electron_affinity_eV": 3.43}, "fit": "2 cells of NdRhO₃(100) on 3 of LuNiSb(110), with [010] along [1-1-2], in 81.5 Å² and 259 atoms; the film is strained by +0.5% and −2.3% in the plane and +0.7% along its normal", "values": {"valence_offset_eV": -1.34, "conduction_offset_eV": 0.58, "work_of_separation_J_per_m2": 2.86, "shortest_distance_across_A": 2.02, "interface_dipole_eV": 0.53, "alignment": "straddling (type I), with the lower conduction edge in LuNiSb and the higher valence edge in LuNiSb"}, "standard_errors": {}, "definitions": {"valence_offset_eV": "The film's valence edge less the substrate's.", "conduction_offset_eV": "The film's conduction edge less the substrate's.", "work_of_separation_J_per_m2": "The energy to part the interface into two relaxed slabs, with the film still strained.", "shortest_distance_across_A": "The shortest distance between an atom of the substrate and one of the film.", "interface_dipole_eV": "How far joining raises the film's levels against the substrate's, from where a common vacuum level puts them."}, "search": ["the learned potential PET-MAD, with D3's dispersion, relaxed 64 placings of 2 pairs of endings, and has a work of separation of 2.79 J/m² for this one", "LuNiSb ends, before relaxing and in one cell of its face, in LuNiSb, LuNiSb at 2.2 Å", "NdRhO₃ ends, before relaxing and in one cell of its face, in O₂, NdO at 0.8 Å, Rh₂O at 1.2 Å, Nd at 1.6 Å", "the potential has no spin, and was given La in place of Nd"], "other_endings": ["in the same DFT with NdRhO₃ ending in O, O at 0.6 Å, NdO at 1.4 Å, Rh₂O at 1.8 Å (the cut goes through a plane of O₂, and leaves it partly filled, with O), which ranks 0.11 J/m² behind: valence offset −1.25 eV, conduction offset +0.66 eV, dipole +1.35 eV and work of separation 2.91 J/m², with a bare ionisation energy of 6.42 eV for NdRhO₃ and O–Ni nearest across (its joined cell's furthest atom, of O, moved 1.84 Å; less sure, for next to no gap in the joined cell, states deep in a bare slab's gap, a rearranged joined cell, a rearranged bare slab and the start of a reaction or of mixing)"], "bonding": "shortest distance across 2.02 Å (O–Ni, the film's atom first); contacts within 1.17 times their covalent radii and 0.7 Å of both atoms' shortest: O–Ni 2.5 per nm² at 2.02–2.03 Å, O–Lu 9.8 per nm² at 2.04–2.25 Å, O–Sb 2.5 per nm² at 2.15–2.17 Å, Rh–Sb 1.2 per nm² at 2.54 Å, Rh–Lu 2.5 per nm² at 2.54–2.85 Å, Rh–Ni 1.2 per nm² at 2.60 Å, Nd–Ni 1.2 per nm² at 3.03 Å", "structure": {"cell_A": [[4.383, 6.199, 0.0], [-8.766, 6.199, 0.0], [0.0, 0.0, 60.48]], "symbols": "Lu Ni Sb Lu Ni Sb Lu Ni Sb Lu Ni Sb Lu Ni Sb Lu Ni Sb Lu Ni Sb Lu Ni Sb Lu Ni Sb Lu Ni Sb Lu Ni Sb Lu Ni Sb Lu Ni Sb Lu Ni Sb Lu Ni Sb Lu Ni Sb Lu Ni Sb Lu Ni Sb Lu Ni Sb Lu Ni Sb Lu Ni Sb Lu Ni Sb Lu Ni Sb Lu Ni Sb Lu Ni Sb Lu Ni Sb Lu Ni Sb Lu Ni Sb Lu Ni Sb Lu Ni Sb Lu Ni Sb Lu Ni Sb Lu Ni Sb O O Nd O Rh Rh O Nd O O O O Nd O Rh Rh O Nd O O O O Nd O Rh Rh O Nd O O O O Nd O Rh Rh O Nd O O O O Nd O Rh Rh O Nd O O O O Nd O Rh Rh O Nd O O O O Nd O Rh Rh O Nd O O O O Nd O Rh Rh O Nd O O O O Nd O Rh Rh O Nd O O O O Nd O Rh Rh O Nd O O O O Nd O Rh Rh O Nd O O O O Nd O Rh Rh O Nd O O O O Nd O Rh Rh O Nd O O O O Nd O Rh Rh O Nd O O O O Nd O Rh Rh O Nd O O O O Nd O Rh Rh O Nd O O", "substrate_atoms": 99, "positions_from_the_learned_potential_A": [[-4.38, 6.21, 6.95], [-2.19, 10.8, 7.1], [-4.38, 9.32, 6.86], [-2.19, 9.29, 9.13], [-4.38, 7.73, 9.16], [-2.19, 6.21, 9.14], [-4.38, 6.19, 11.34], [-2.19, 10.85, 11.33], [-4.38, 9.29, 11.34], [-2.19, 9.3, 13.52], [-4.38, 7.75, 13.52], [-2.19, 6.2, 13.52], [-4.38, 12.4, 15.72], [-2.19, 10.85, 15.72], [-4.38, 9.3, 15.72], [-2.19, 9.3, 17.91], [-4.38, 7.75, 17.91], [-2.19, 6.2, 17.91], [-4.38, 6.2, 20.1], [-2.19, 10.85, 20.1], [-4.38, 9.3, 20.1], [-2.19, 9.3, 22.29], [-4.38, 7.75, 22.29], [-2.19, 6.2, 22.29], [-4.36, 6.21, 24.52], [-6.57, 4.67, 24.45], [-4.38, 9.3, 24.45], [-2.18, 9.27, 26.55], [-4.36, 7.73, 26.71], [-2.18, 6.14, 26.83], [-4.6, 6.52, 29.22], [-6.51, 4.71, 28.63], [-4.3, 9.58, 28.6], [0.0, 0.01, 6.95], [2.19, 4.6, 7.1], [-0.0, 3.12, 6.86], [-6.57, 9.29, 9.13], [-0.0, 1.53, 9.16], [-6.57, 6.21, 9.14], [-4.38, 12.39, 11.34], [2.19, 4.65, 11.33], [-0.0, 3.09, 11.34], [-6.57, 9.3, 13.52], [0.0, 1.55, 13.52], [-6.57, 6.2, 13.52], [-0.0, 6.2, 15.72], [2.19, 4.65, 15.72], [0.0, 3.1, 15.72], [-6.57, 9.3, 17.91], [0.0, 1.55, 17.91], [-6.57, 6.2, 17.91], [0.0, 0.0, 20.1], [2.19, 4.65, 20.1], [0.0, 3.1, 20.1], [-6.57, 9.3, 22.29], [-0.0, 1.55, 22.29], [-6.57, 6.2, 22.29], [-0.0, 0.02, 24.5], [2.19, 4.67, 24.45], [-0.01, 3.1, 24.48], [-6.56, 9.28, 26.59], [-0.01, 1.57, 26.74], [-6.59, 6.26, 26.67], [-0.06, 0.08, 29.24], [2.22, 4.54, 28.79], [0.04, 3.26, 28.71], [0.0, 6.21, 6.95], [-2.19, 4.6, 7.1], [-4.38, 3.12, 6.86], [-2.19, 3.09, 9.13], [-0.0, 7.73, 9.16], [2.19, 6.21, 9.14], [-0.0, 6.19, 11.34], [-2.19, 4.65, 11.33], [-0.0, 9.29, 11.34], [-2.19, 3.1, 13.52], [-0.0, 7.75, 13.52], [2.19, 6.2, 13.52], [-4.38, 6.2, 15.72], [-2.19, 4.65, 15.72], [-0.0, 9.3, 15.72], [-2.19, 3.1, 17.91], [-0.0, 7.75, 17.91], [2.19, 6.2, 17.91], [0.0, 6.2, 20.1], [-2.19, 4.65, 20.1], [-0.0, 9.3, 20.1], [-2.19, 3.1, 22.29], [0.0, 7.75, 22.29], [2.19, 6.2, 22.29], [-0.03, 6.2, 24.51], [-2.2, 4.64, 24.5], [-4.37, 3.09, 24.46], [-2.21, 3.04, 26.67], [-0.01, 7.72, 26.72], [2.18, 6.18, 26.67], [0.13, 6.32, 29.37], [-2.21, 4.48, 28.99], [-4.47, 3.25, 28.67], [-4.05, 10.1, 53.61], [-6.39, 6.78, 53.62], [-1.67, 5.93, 53.04], [-5.65, 4.09, 52.84], [-5.05, 5.9, 52.5], [-2.77, 9.12, 52.5], [-4.26, 7.76, 52.34], [-8.11, 5.83, 52.31], [-1.54, 7.72, 51.39], [-3.32, 5.21, 51.39], [-3.32, 9.81, 50.67], [-5.87, 6.19, 50.67], [-3.66, 7.33, 50.02], [-4.25, 3.1, 49.94], [-2.7, 4.33, 49.61], [-0.51, 7.43, 49.61], [-5.52, 8.65, 49.33], [-6.05, 4.38, 49.15], [-2.1, 8.09, 48.37], [-3.82, 5.6, 48.36], [-3.83, 10.25, 47.78], [-6.49, 6.54, 47.78], [-1.7, 5.96, 47.02], [-5.54, 4.03, 46.85], [-4.9, 5.89, 46.61], [-2.7, 8.99, 46.61], [-4.25, 7.75, 46.37], [-8.09, 5.82, 46.19], [-1.58, 7.73, 45.43], [-3.31, 5.24, 45.44], [-3.31, 9.88, 44.84], [-5.96, 6.18, 44.86], [-3.71, 7.37, 44.09], [-4.25, 3.1, 43.92], [-2.71, 4.34, 43.68], [-0.52, 7.44, 43.68], [-5.54, 8.68, 43.44], [-6.08, 4.41, 43.26], [-2.1, 8.09, 42.51], [-3.82, 5.6, 42.5], [-3.83, 10.25, 41.92], [-6.49, 6.54, 41.92], [-1.7, 5.96, 41.16], [-5.54, 4.03, 40.99], [-4.9, 5.89, 40.75], [-2.7, 8.99, 40.75], [-4.25, 7.75, 40.51], [-8.09, 5.82, 40.33], [-1.58, 7.73, 39.57], [-3.31, 5.24, 39.58], [-3.31, 9.88, 38.98], [-5.96, 6.18, 39.0], [-3.71, 7.37, 38.23], [-4.25, 3.1, 38.06], [-2.71, 4.34, 37.82], [-0.52, 7.44, 37.82], [-5.54, 8.68, 37.58], [-6.08, 4.41, 37.4], [-2.1, 8.09, 36.65], [-3.82, 5.6, 36.64], [-3.91, 10.28, 36.01], [-6.53, 6.54, 36.0], [-1.53, 5.96, 35.27], [-5.54, 3.96, 35.06], [-4.87, 5.85, 34.88], [-2.75, 8.93, 34.86], [-4.31, 7.72, 34.56], [-7.94, 5.67, 34.26], [-1.54, 7.84, 33.67], [-3.26, 5.21, 33.86], [-3.43, 9.65, 33.01], [-5.76, 5.88, 32.82], [-3.44, 7.02, 32.41], [-3.81, 3.17, 31.99], [-2.16, 4.31, 31.57], [-0.04, 7.44, 31.75], [-5.1, 7.82, 30.86], [-1.59, 10.06, 31.67], [-0.94, 8.07, 30.05], [-3.11, 5.63, 30.34], [0.33, 7.0, 53.61], [-2.01, 3.68, 53.62], [-6.05, 9.03, 53.04], [-1.27, 0.99, 52.84], [-0.67, 2.8, 52.5], [1.61, 6.02, 52.5], [0.12, 4.66, 52.34], [-3.73, 2.73, 52.31], [2.84, 4.62, 51.39], [1.06, 2.11, 51.39], [1.06, 6.71, 50.67], [-1.49, 3.09, 50.67], [0.72, 4.23, 50.02], [-8.63, 6.2, 49.94], [-7.08, 7.43, 49.61], [-4.89, 10.53, 49.61], [-1.13, 5.55, 49.33], [-1.67, 1.28, 49.15], [2.28, 4.99, 48.37], [0.56, 2.5, 48.36], [0.55, 7.15, 47.78], [-2.11, 3.44, 47.78], [-6.08, 9.06, 47.02], [-1.16, 0.93, 46.85], [-0.51, 2.79, 46.61], [1.68, 5.89, 46.61], [0.14, 4.65, 46.37], [-3.71, 2.72, 46.19], [2.8, 4.63, 45.43], [1.07, 2.14, 45.44], [1.08, 6.78, 44.84], [-1.58, 3.08, 44.86], [0.67, 4.27, 44.09], [-8.63, 6.2, 43.92], [-7.09, 7.44, 43.68], [-4.9, 10.54, 43.68], [-1.16, 5.58, 43.44], [-1.7, 1.31, 43.26], [2.28, 4.99, 42.51], [0.56, 2.5, 42.5], [0.55, 7.15, 41.92], [-2.11, 3.44, 41.92], [-6.08, 9.06, 41.16], [-1.16, 0.93, 40.99], [-0.51, 2.79, 40.75], [1.68, 5.89, 40.75], [0.14, 4.65, 40.51], [-3.71, 2.72, 40.33], [2.8, 4.63, 39.57], [1.07, 2.14, 39.58], [1.08, 6.78, 38.98], [-1.58, 3.08, 39.0], [0.67, 4.27, 38.23], [-8.63, 6.2, 38.06], [-7.09, 7.44, 37.82], [-4.9, 10.54, 37.82], [-1.16, 5.58, 37.58], [-1.7, 1.31, 37.4], [2.28, 4.99, 36.65], [0.56, 2.5, 36.64], [0.58, 7.19, 36.08], [-1.99, 3.47, 36.05], [-6.07, 9.07, 35.25], [-1.01, 0.83, 34.98], [-0.4, 2.75, 34.84], [1.72, 5.85, 34.9], [0.25, 4.6, 34.43], [-3.61, 2.83, 34.43], [2.81, 4.8, 33.56], [1.03, 1.96, 33.62], [1.1, 6.91, 33.31], [-1.26, 3.08, 32.93], [0.99, 3.87, 32.17], [-4.1, 11.79, 31.36], [-6.78, 6.78, 31.2], [-4.63, 9.79, 31.11], [-0.5, 5.48, 31.27], [2.98, 7.14, 32.1], [2.24, 6.23, 29.88], [0.43, 1.87, 30.36]], "relaxed_positions_A": [[-4.38, 6.21, 6.95], [-2.19, 10.8, 7.1], [-4.38, 9.32, 6.86], [-2.19, 9.29, 9.13], [-4.38, 7.73, 9.16], [-2.19, 6.21, 9.14], [-4.38, 6.19, 11.34], [-2.19, 10.85, 11.33], [-4.38, 9.29, 11.34], [-2.19, 9.3, 13.52], [-4.38, 7.75, 13.52], [-2.19, 6.2, 13.52], [-4.38, 12.4, 15.72], [-2.19, 10.85, 15.72], [-4.38, 9.3, 15.72], [-2.19, 9.3, 17.91], [-4.38, 7.75, 17.91], [-2.19, 6.2, 17.91], [-4.38, 6.2, 20.1], [-2.19, 10.85, 20.1], [-4.38, 9.3, 20.1], [-2.19, 9.3, 22.29], [-4.38, 7.75, 22.29], [-2.19, 6.2, 22.29], [-4.36, 6.21, 24.51], [-6.56, 4.68, 24.43], [-4.38, 9.31, 24.44], [-2.18, 9.26, 26.53], [-4.35, 7.77, 26.7], [-2.18, 6.16, 26.81], [-4.68, 6.57, 29.2], [-6.52, 4.7, 28.55], [-4.27, 9.61, 28.6], [0.0, 0.01, 6.95], [2.19, 4.6, 7.1], [-0.0, 3.12, 6.86], [-6.57, 9.29, 9.13], [-0.0, 1.53, 9.16], [-6.57, 6.21, 9.14], [-4.38, 12.39, 11.34], [2.19, 4.65, 11.33], [-0.0, 3.09, 11.34], [-6.57, 9.3, 13.52], [0.0, 1.55, 13.52], [-6.57, 6.2, 13.52], [0.0, 6.2, 15.72], [2.19, 4.65, 15.72], [0.0, 3.1, 15.72], [-6.57, 9.3, 17.91], [0.0, 1.55, 17.91], [-6.57, 6.2, 17.91], [0.0, 0.0, 20.1], [2.19, 4.65, 20.1], [0.0, 3.1, 20.1], [-6.57, 9.3, 22.29], [0.0, 1.55, 22.29], [-6.57, 6.2, 22.29], [0.0, 0.02, 24.49], [2.2, 4.67, 24.46], [-0.02, 3.11, 24.48], [-6.56, 9.28, 26.61], [-0.02, 1.61, 26.73], [-6.59, 6.28, 26.64], [-0.05, 0.12, 29.26], [2.28, 4.54, 28.84], [0.05, 3.29, 28.72], [0.0, 6.21, 6.95], [-2.19, 4.6, 7.1], [-4.38, 3.12, 6.86], [-2.19, 3.09, 9.13], [-0.0, 7.73, 9.16], [2.19, 6.21, 9.14], [-0.0, 6.19, 11.34], [-2.19, 4.65, 11.33], [-0.0, 9.29, 11.34], [-2.19, 3.1, 13.52], [0.0, 7.75, 13.52], [2.19, 6.2, 13.52], [-4.38, 6.2, 15.72], [-2.19, 4.65, 15.72], [0.0, 9.3, 15.72], [-2.19, 3.1, 17.91], [0.0, 7.75, 17.91], [2.19, 6.2, 17.91], [0.0, 6.2, 20.1], [-2.19, 4.65, 20.1], [0.0, 9.3, 20.1], [-2.19, 3.1, 22.29], [0.0, 7.75, 22.29], [2.19, 6.2, 22.29], [-0.02, 6.19, 24.5], [-2.19, 4.65, 24.5], [-4.36, 3.09, 24.45], [-2.21, 3.05, 26.69], [0.01, 7.74, 26.67], [2.2, 6.18, 26.67], [0.15, 6.37, 29.37], [-2.21, 4.52, 28.99], [-4.48, 3.26, 28.62], [-4.06, 10.0, 53.41], [-6.4, 6.68, 53.41], [-1.67, 5.83, 52.84], [-5.66, 4.0, 52.64], [-5.06, 5.8, 52.3], [-2.78, 9.03, 52.3], [-4.27, 7.66, 52.14], [-8.12, 5.74, 52.11], [-1.55, 7.63, 51.18], [-3.33, 5.11, 51.18], [-3.33, 9.71, 50.47], [-5.88, 6.09, 50.47], [-3.67, 7.24, 49.82], [-4.26, 3.0, 49.73], [-2.71, 4.23, 49.41], [-0.52, 7.33, 49.41], [-5.52, 8.55, 49.13], [-6.06, 4.28, 48.94], [-2.11, 7.99, 48.17], [-3.83, 5.5, 48.16], [-3.84, 10.16, 47.58], [-6.5, 6.44, 47.57], [-1.7, 5.86, 46.82], [-5.55, 3.93, 46.65], [-4.9, 5.79, 46.4], [-2.71, 8.89, 46.41], [-4.26, 7.65, 46.16], [-8.1, 5.72, 45.99], [-1.59, 7.63, 45.23], [-3.32, 5.14, 45.24], [-3.31, 9.79, 44.64], [-5.97, 6.08, 44.65], [-3.72, 7.27, 43.89], [-4.26, 3.0, 43.72], [-2.71, 4.24, 43.48], [-0.52, 7.34, 43.48], [-5.55, 8.58, 43.24], [-6.09, 4.32, 43.06], [-2.11, 7.99, 42.31], [-3.83, 5.5, 42.3], [-3.84, 10.16, 41.72], [-6.5, 6.44, 41.71], [-1.7, 5.86, 40.96], [-5.55, 3.93, 40.79], [-4.9, 5.79, 40.54], [-2.71, 8.89, 40.54], [-4.26, 7.65, 40.3], [-8.1, 5.72, 40.13], [-1.59, 7.63, 39.37], [-3.32, 5.14, 39.38], [-3.31, 9.79, 38.78], [-5.97, 6.08, 38.79], [-3.72, 7.27, 38.03], [-4.26, 3.0, 37.86], [-2.71, 4.24, 37.62], [-0.52, 7.34, 37.61], [-5.55, 8.58, 37.38], [-6.09, 4.32, 37.2], [-2.11, 7.99, 36.45], [-3.83, 5.5, 36.44], [-3.93, 10.22, 35.82], [-6.52, 6.42, 35.8], [-1.55, 5.88, 35.12], [-5.54, 3.87, 34.93], [-4.87, 5.76, 34.69], [-2.76, 8.86, 34.71], [-4.35, 7.67, 34.43], [-7.97, 5.59, 34.08], [-1.55, 7.72, 33.62], [-3.2, 5.14, 33.64], [-3.36, 9.6, 32.84], [-5.78, 5.83, 32.71], [-3.45, 7.07, 32.33], [-3.97, 3.19, 31.93], [-2.31, 4.36, 31.58], [-0.16, 7.44, 31.66], [-5.12, 7.88, 30.83], [-1.65, 10.13, 31.44], [-1.06, 8.09, 29.97], [-3.23, 5.67, 30.32], [0.32, 6.9, 53.41], [-2.02, 3.58, 53.41], [-6.06, 8.93, 52.84], [-1.28, 0.9, 52.64], [-0.67, 2.7, 52.3], [1.61, 5.93, 52.3], [0.12, 4.56, 52.14], [-3.73, 2.64, 52.11], [2.84, 4.53, 51.18], [1.06, 2.01, 51.18], [1.05, 6.61, 50.47], [-1.5, 2.99, 50.47], [0.72, 4.14, 49.82], [-8.64, 6.1, 49.73], [-7.09, 7.33, 49.41], [-4.9, 10.43, 49.41], [-1.14, 5.45, 49.13], [-1.68, 1.18, 48.94], [2.27, 4.9, 48.17], [0.55, 2.41, 48.16], [0.55, 7.06, 47.58], [-2.11, 3.35, 47.57], [-6.09, 8.96, 46.82], [-1.17, 0.83, 46.65], [-0.52, 2.69, 46.4], [1.67, 5.79, 46.41], [0.13, 4.55, 46.16], [-3.72, 2.62, 45.99], [2.8, 4.53, 45.23], [1.07, 2.04, 45.24], [1.07, 6.69, 44.64], [-1.59, 2.98, 44.65], [0.66, 4.17, 43.89], [-8.64, 6.1, 43.72], [-7.1, 7.34, 43.48], [-4.91, 10.44, 43.48], [-1.17, 5.48, 43.24], [-1.71, 1.22, 43.06], [2.27, 4.9, 42.31], [0.55, 2.41, 42.3], [0.55, 7.06, 41.72], [-2.11, 3.35, 41.71], [-6.09, 8.96, 40.96], [-1.17, 0.83, 40.79], [-0.52, 2.69, 40.54], [1.67, 5.79, 40.54], [0.13, 4.55, 40.3], [-3.72, 2.62, 40.13], [2.8, 4.53, 39.37], [1.07, 2.04, 39.38], [1.07, 6.69, 38.78], [-1.59, 2.98, 38.79], [0.66, 4.17, 38.03], [-8.64, 6.1, 37.86], [-7.1, 7.34, 37.62], [-4.91, 10.44, 37.61], [-1.17, 5.48, 37.38], [-1.71, 1.22, 37.2], [2.27, 4.9, 36.45], [0.55, 2.41, 36.44], [0.59, 7.11, 35.9], [-2.04, 3.34, 35.87], [-6.12, 9.0, 35.1], [-1.02, 0.72, 34.8], [-0.44, 2.65, 34.68], [1.7, 5.77, 34.73], [0.18, 4.53, 34.34], [-3.66, 2.75, 34.28], [2.77, 4.65, 33.37], [1.03, 1.88, 33.46], [1.03, 6.84, 33.19], [-1.36, 3.01, 32.83], [0.86, 3.87, 32.13], [-4.15, 11.88, 31.4], [-6.83, 6.88, 31.23], [-4.76, 9.88, 31.07], [-0.58, 5.48, 31.21], [2.88, 7.13, 31.98], [2.26, 6.31, 29.82], [0.38, 1.93, 30.38]], "largest_force_eV_per_A": 0.01}, "notes_on_the_results": {"warnings": ["Alone, the slab of NdRhO₃ has states deep in its gap, as a face that isn't fully reconstructed does. Its bare levels, the dipole and the work may therefore be far from a real surface's, and so may the line-up where the crystals hardly bond.", "The joined cell has next to no gap in r²SCAN, so the offsets depend on how the states there are filled.", "The joined cell has rearranged, moving an atom of O in NdRhO₃ by 1.6 Å, and another search could end elsewhere.", "The crystals have begun to react or mix, and the values include that. These atoms have lost at least half of their shortest bonds to their own crystal, and are bonded to the other: 1 O of NdRhO₃ (from Rh to Ni)."]}, "run_times": ["structure search with the learned potential PET-MAD and D3 (259 atoms): 1,004 s on 16 vCPUs (AMD EPYC).", "r²SCAN+rVV10 potentials and edges of a bulk crystal in our DFT code (3 atoms): 5 s on 16 vCPUs (AMD EPYC).", "HSE06 band edges of a bulk crystal in our DFT code (3 atoms): 75 s on 16 vCPUs (AMD EPYC).", "r²SCAN+rVV10 potentials and edges of a bulk crystal in our DFT code (20 atoms): 7 s on 16 vCPUs (AMD EPYC).", "HSE06 band edges of a bulk crystal in our DFT code (20 atoms): 101 s on 60 vCPUs (Intel Xeon).", "r²SCAN+rVV10 relaxation of a slab in our DFT code, 7 runs (99 to 259 atoms): 812 to 22,816 s each on 16 vCPUs (AMD EPYC, Intel Xeon).", "r²SCAN+rVV10 single point of a slab in our DFT code, 2 runs (259 atoms): 1,903 to 1,950 s each on 60 vCPUs (AMD EPYC, Intel Xeon).", "r²SCAN+rVV10 single point of a slab in our DFT code (99 atoms): 567 s on 16 vCPUs (AMD EPYC).", "r²SCAN+rVV10 relaxation of a slab in our DFT code, 2 runs (160 atoms): 314 to 536 s each on 16 vCPUs (AMD EPYC, Intel Xeon).", "r²SCAN+rVV10 single point of a slab in our DFT code, 2 runs (160 atoms): 131 to 188 s each on 16 vCPUs (AMD EPYC)."]}